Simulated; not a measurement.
{"film": "amorphous In–Ga–Zn oxide (In:Ga:Zn = 1:3:6)", "defect": "an oxygen vacancy", "series": "Oxygen vacancies in amorphous In–Ga–Zn oxide (In:Ga:Zn = 1:3:6), from site to site", "method": "Plane-wave PAW DFT in our DFT code, at the one k-point (¼, ¼, ¼) and at the film's own fixed lattice. r²SCAN found the structures, with the middle of a smooth cutoff at 330 eV in the searches and then at 540 eV. HSE06, DD-PBE0 and HISS are single points at those structures, at 510 eV. DD-PBE0 has 1/ε∞ = 0.288 of exact exchange, by the film's calculated ε∞, and HISS is a double range-separated hybrid. An even number of electrons was relaxed without spin, and then tested for a lower magnetic state in r²SCAN, but in the hybrids only at saddles with a narrow gap. \"HSE06, relaxed\" is no single point, but has each structure converged again in HSE06. At each charge DFT relaxed starting structures about the site, and for a full shell that stayed there a learned potential proposed more. The lowest form at the site was taken, which needn't be the lowest in the cell. Where hops were searched, it then settled, step by step, into any lower minimum that it reaches with its electrons kept, either over less than 0.2 eV or, if that minimum is no hop away, by a way no higher than its lowest hop. Values are for the settled form unless they say otherwise. A vacancy lies at that O site of the perfect film which is left over when all O are matched to those by the least movement, so it can move while trapped electrons stay on some of the same metals. An ionised one often settles at another site, and its main level then includes that move. Annealing, which wasn't done, would let an ionised one find lower sites and the glass close up further about it, and so raise its levels. A hop moves an O or H by over 1.5 Å to another site, or changes what an H is bonded to. It keeps any trapped electrons at every minimum and saddle on its way, and in r²SCAN has a barrier back of at least 0.15 eV. Its barrier is r²SCAN's highest saddle over the start, with no zero-point energy or correction for images. Where it has several, those within 0.1 eV of that one were tested too, and some lower ones, as where its prefactor is large. Its rate adds the waiting time over any of them that lengthens the wait by a quarter or more in some method. An untested one may still be the slowest. A rate is along that one way, and counts no time in any minimum but the start. A hop's end may fall further. A single hop may be undone, so these aren't the activation energies of diffusion. Climbing-image nudged elastic bands (NEBs) ran towards the likeliest neighbouring minima. A saddle was sought at each hump, and any that converged was relaxed down both sides, until saddles, or NEBs with no hump, joined the two ends, or a few rounds had run. The lowest hops found are given, with each sort of end in turn. Rates are from harmonic transition-state theory with quantum modes and no thermal expansion, times Skodje and Truhlar's tunnelling factor for a parabolic barrier. A prefactor is one saddle's rate divided by exp(−barrier/kT), so it includes the zero-point energy, which the barrier leaves out. Every method's rate has r²SCAN's prefactor, in which any other mode within 15 cm⁻¹ of zero counts as 15. The modes are the whole cell's, at the lower cutoff. Structures and charges are r²SCAN's. In, Ga and Zn count as bonded to O within 2.65, 2.35 and 2.5 Å, and to H within 2.45, 2.2 and 2.25. A bond to O is broken or made if it passes that by 0.15 Å on both sides. Coordinates are in Å from the O, the vacant site, the H or the middle of two H.", "film's_making": "The film is modelled by 8 cubic, periodic and stoichiometric cells of 154 atoms, with no surface and no hydrogen of their own. A learned potential cooled each from a melt, at 10 K/ps from 1,900 to 700 K, at no pressure. r²SCAN relaxed the cells to zero pressure, though a cube keeps a shear stress of about 1 GPa, and aged them: it put a vacancy (neutral, and +2) or a proton at each O, or a hydride beside each metal atom, relaxed, undid that and relaxed again, and kept any form that was over 0.04 eV lower with no O–O or metal–metal bond. A wider search can still find lower ones. A sputtered or ALD film isn't made so, and its structure may differ.", "known_errors": "At 34 sites r²SCAN's search was repeated with twice the effort and another seed. Of their 50 lowest barriers, 37 stayed within 0.05 eV. The rest moved by a median of 24%, and three several-fold, mostly as the defect began in another form. At the full cutoff and with opposite finite differences, 12 hops' r²SCAN prefactors moved by 0.08 of a decade (root mean square; 20%), but the harmonic approximation itself wasn't tested. Converged again in cells eight times as large, in r²SCAN at the lower cutoff, 61 barriers moved by 0.10 eV (root mean square; 12% of their mean), and most where the defect rearranges the film widely. Nine more had saddles whose filled level lay over r²SCAN's conduction edge or within 0.3 eV of it, and at least four of those ionised. Even with their electrons kept at the defect, the nine fell by 25% on average (17% in HSE06 at those structures), and two by over 75%. At the same structures, 31 r²SCAN barriers differed in VASP by 0.05 eV (root mean square; 6%). Against the RPA at the same structures, 36 barriers of defects with H were on average 12% lower in r²SCAN, and 7 to 8% in HSE06 and DD-PBE0, while HISS's scattered by 12%. For 24 of bare vacancies, the root mean square difference was 5% in HSE06 and DD-PBE0, 10% in r²SCAN and 14% in HISS. ", "lab_check": "We found no measured barrier or rate that is known to be this defect's, so these values are unchecked. Models of films' anneals and transistors' drift that were built on like calculations have missed their tests against measurements.", "cell": {"atoms": "In7 Ga21 Zn42 O84", "side_Å": 12.59, "film's_density_g/cm³": 5.44}, "site": "cell 7, site 73 (Zn4), an O that was chosen at random, apart from its cell's others", "charges": [{"charge": "+2", "start": {"vacant_O_site_in_the_perfect_film": {"its_metals_(and_how_many_O_each_has)": "Zn at 1.97 Å (4 O), Zn at 1.97 Å (4 O), Zn at 1.98 Å (4 O), Zn at 2.07 Å (4 O)", "Bader_charge_e": -1.26, "electron's_potential_energy_over_the_mean_at_O_eV": -0.16}}, "search": "12 relaxations at neighbouring places, 32 NEBs and 42 saddles", "hops": [{"hop": "the vacancy moves", "saddles_on_the_way": 3, "at_the_highest": "a rearrangement on the way", "film's_change": {"furthest_move": "Zn by 2.68 Å", "move_over_0.5_Å": "5 Zn and 7 O", "bonds_broken": "1 In–O and 5 Zn–O", "bonds_made": "1 In–O and 5 Zn–O"}, "saddle": {"its_unstable_mode_moves_most": "Zn", "moving_O's_metals": "Zn at 1.88 Å (4 O), Zn at 1.91 Å (3 O), Zn at 1.93 Å (4 O)", "atoms_within_3.5_Å_of_the_moving_O_xyz": "O 0.00 0.00 0.00; Zn -1.25 -1.40 -0.01; Zn 0.50 0.41 -1.80; Zn 1.53 -0.06 1.17; Zn 0.46 2.56 0.40; O 0.71 1.55 2.10; Zn -0.59 0.20 2.67; O 0.58 2.36 -1.63; O 0.69 -1.26 2.67; O -1.01 -2.56 -1.63; O -0.89 -3.03 0.95; O -1.80 1.34 -2.67", "imaginary_wavenumber_cm⁻¹": 77}, "end": {"metals_about_the_emptied_site": "Zn3"}, "end_over_the_start_eV": {"r²SCAN": 0.42, "HSE06": 0.36, "DD-PBE0": 0.39, "HISS": 0.52}, "barrier_eV": {"r²SCAN": 0.65, "HSE06": 0.6, "DD-PBE0": 0.62, "HISS": 0.7, "HSE06, relaxed": 0.6}, "barrier's_range_across_methods": {"eV": 0.11, "percent_of_their_mean": 17}, "zero-point_change_eV": -0.03, "rates": {"100 °C": {"prefactor_THz": 27.0, "log10_of_the_rate_per_second": {"r²SCAN": 4.7, "HSE06": 5.4, "DD-PBE0": 5.0, "HISS": 3.9, "HSE06, relaxed": 5.3}, "range_in_decades": 1.4}, "250 °C": {"prefactor_THz": 25.0, "log10_of_the_rate_per_second": {"r²SCAN": 7.2, "HSE06": 7.6, "DD-PBE0": 7.4, "HISS": 6.6, "HSE06, relaxed": 7.6}, "range_in_decades": 1.0}, "400 °C": {"prefactor_THz": 24.0, "log10_of_the_rate_per_second": {"r²SCAN": 8.5, "HSE06": 8.9, "DD-PBE0": 8.7, "HISS": 8.1, "HSE06, relaxed": 8.9}, "range_in_decades": 0.8}}, "notes": ["At the end, relaxing in HSE06 led to another structure, with a move of 0.8 Å, so that has no value."]}, {"hop": "the vacancy moves", "saddles_on_the_way": 4, "film's_change": {"furthest_move": "Zn by 2.82 Å", "move_over_0.5_Å": "6 Zn, 9 O and 1 Ga", "bonds_broken": "1 In–O and 5 Zn–O", "bonds_made": "1 In–O, 1 Ga–O and 9 Zn–O"}, "saddle": {"its_unstable_mode_moves_most": "O", "moving_O's_metals": "Ga at 1.78 Å (4 O), Zn at 1.79 Å (3 O)", "atoms_within_3.5_Å_of_the_moving_O_xyz": "O 0.00 0.00 0.00; Ga -1.73 0.34 0.24; Zn 0.64 -1.67 0.13; O -1.78 1.01 1.97; O -2.39 1.21 -1.26; Zn 0.13 1.60 2.52; O 2.72 1.24 -0.64; O -2.93 -1.07 0.57; O 2.58 -1.91 0.13; O -0.28 -3.18 0.94", "imaginary_wavenumber_cm⁻¹": 84}, "end": {"metals_about_the_emptied_site": "GaZn3"}, "end_over_the_start_eV": {"r²SCAN": 0.41, "HSE06": 0.37, "DD-PBE0": 0.4, "HISS": 0.51, "HSE06, relaxed": 0.38}, "barrier_eV": {"r²SCAN": 1.01, "HSE06": 0.97, "DD-PBE0": 0.97, "HISS": 1.0, "HSE06, relaxed": 0.97}, "barrier's_range_across_methods": {"eV": 0.05, "percent_of_their_mean": 5}, "zero-point_change_eV": -0.01, "rates": {"100 °C": {"prefactor_THz": 68.0, "log10_of_the_rate_per_second": {"r²SCAN": 0.1, "HSE06": 0.8, "DD-PBE0": 0.7, "HISS": 0.3, "HSE06, relaxed": 0.7}, "range_in_decades": 0.6}, "250 °C": {"prefactor_THz": 73.0, "log10_of_the_rate_per_second": {"r²SCAN": 4.1, "HSE06": 4.5, "DD-PBE0": 4.5, "HISS": 4.2, "HSE06, relaxed": 4.5}, "range_in_decades": 0.4}, "400 °C": {"prefactor_THz": 76.0, "log10_of_the_rate_per_second": {"r²SCAN": 6.3, "HSE06": 6.6, "DD-PBE0": 6.6, "HISS": 6.4, "HSE06, relaxed": 6.6}, "range_in_decades": 0.3}}}, {"hop": "the vacancy moves", "saddles_on_the_way": 4, "film's_change": {"furthest_move": "O by 2.46 Å", "move_over_0.5_Å": "7 O, 6 Zn, 2 Ga and 1 In", "bonds_broken": "1 In–O, 2 Ga–O and 5 Zn–O", "bonds_made": "1 In–O, 2 Ga–O and 6 Zn–O"}, "saddle": {"its_unstable_mode_moves_most": "O", "moving_O's_metals": "Zn at 1.82 Å (3 O), Zn at 1.88 Å (4 O)", "atoms_within_3.5_Å_of_the_moving_O_xyz": "O 0.00 0.00 0.00; Zn -0.77 1.59 -0.42; Zn 1.66 -0.62 -0.61; Ga -2.36 -1.61 -0.55; Zn 1.92 0.72 2.10; O 1.97 -2.30 0.46; O -1.13 2.63 1.27; O -3.31 -0.06 -0.45; O -2.06 -2.43 1.01; Ga -1.01 1.63 2.80; O -2.06 0.12 2.71; O 1.83 -2.02 -2.14; Zn -1.31 -1.63 2.77", "imaginary_wavenumber_cm⁻¹": 166}, "end": {"metals_about_the_emptied_site": "Ga2Zn"}, "end_over_the_start_eV": {"r²SCAN": -0.34, "HSE06": -0.35, "DD-PBE0": -0.32, "HISS": -0.18, "HSE06, relaxed": -0.35}, "barrier_eV": {"r²SCAN": 1.2, "HSE06": 1.25, "DD-PBE0": 1.32, "HISS": 1.53, "HSE06, relaxed": 1.26}, "barrier's_range_across_methods": {"eV": 0.32, "percent_of_their_mean": 25}, "zero-point_change_eV": -0.09, "rates": {"100 °C": {"prefactor_THz": 730.0, "log10_of_the_rate_per_second": {"r²SCAN": -1.4, "HSE06": -2.1, "DD-PBE0": -3.0, "HISS": -5.8, "HSE06, relaxed": -2.1}, "range_in_decades": 4.4}, "250 °C": {"prefactor_THz": 540.0, "log10_of_the_rate_per_second": {"r²SCAN": 3.1, "HSE06": 2.7, "DD-PBE0": 2.0, "HISS": 0.0, "HSE06, relaxed": 2.6}, "range_in_decades": 3.1}, "400 °C": {"prefactor_THz": 480.0, "log10_of_the_rate_per_second": {"r²SCAN": 5.7, "HSE06": 5.3, "DD-PBE0": 4.8, "HISS": 3.2, "HSE06, relaxed": 5.3}, "range_in_decades": 2.4}}}]}, {"charge": "0", "start": {"vacant_O_site_in_the_perfect_film": {"its_metals_(and_how_many_O_each_has)": "Zn at 1.97 Å (4 O), Zn at 1.97 Å (4 O), Zn at 1.98 Å (4 O), Zn at 2.07 Å (4 O)", "Bader_charge_e": -1.26, "electron's_potential_energy_over_the_mean_at_O_eV": -0.16}, "trapped_electrons": {"of_the_highest_filled_level": "Zn with 3 O has 15% (and gains 0.45 e), Zn with 3 O has 14% (and gains 0.39 e), Zn with 3 O has 14% (and gains 0.34 e)", "closest_of_those_metals": "Zn–Zn at 2.45 Å, against 2.88 in the perfect film"}}, "search": "13 relaxations at neighbouring places, 20 NEBs and 24 saddles", "ionising": "It can give electrons to the conduction band. In r²SCAN the lowest such way found has its top 0.80 eV over the start. That is only an upper bound, and has no rate, since the band lies well over its true edge at this k-point. That way is lower than any hop that was found at this charge, so in r²SCAN it would probably ionise first.", "hops": [{"hop": "the vacancy moves", "saddles_on_the_way": 2, "at_the_highest": "a rearrangement on the way", "film's_change": {"furthest_move": "O by 2.75 Å", "move_over_0.5_Å": "1 O and 1 Zn", "bonds_broken": "2 Ga–O", "bonds_made": "2 Zn–O"}, "saddle": {"its_unstable_mode_moves_most": "O", "moving_O's_metals": "Zn at 1.86 Å (3 O), Ga at 1.95 Å (4 O), Zn at 1.98 Å (4 O)", "atoms_within_3.5_Å_of_the_moving_O_xyz": "O 0.00 0.00 0.00; Zn -0.68 1.72 0.19; Ga -0.08 -1.27 -1.49; Zn 1.92 -0.38 0.30; Ga -2.25 -1.44 0.06; O 1.78 -1.71 -1.25; O 2.10 -2.07 1.29; O -0.11 -0.59 -3.21; O -0.25 -3.15 -1.00; O -3.39 0.01 0.32; O -0.93 2.70 1.89; O -1.98 -2.22 1.71; O 1.02 2.36 -2.31; O 3.37 0.80 0.21", "imaginary_wavenumber_cm⁻¹": 155}, "end": {"trapped_electrons": {"of_the_highest_filled_level": "Ga with 3 O has 21% (and gains 0.72 e), Ga with 3 O has 15% (and gains 0.51 e)", "closest_of_those_metals": "Ga–Ga at 2.46 Å, against 2.95 in the perfect film"}, "metals_about_the_emptied_site": "Ga2Zn"}, "end_over_the_start_eV": {"r²SCAN": 0.27, "HSE06": 0.3, "DD-PBE0": 0.29, "HISS": 0.24, "HSE06, relaxed": 0.3}, "barrier_eV": {"r²SCAN": 1.63, "HSE06": 1.93, "DD-PBE0": 2.1, "HSE06, relaxed": 1.95}, "barrier's_range_across_methods": {"eV": 0.47, "percent_of_their_mean": 24}, "zero-point_change_eV": -0.06, "other_saddles_that_slow_it": [{"over_r²SCAN's_highest_eV": {"r²SCAN": -0.14, "HSE06": -0.31, "DD-PBE0": -0.45, "HISS": -0.6}, "imaginary_wavenumber_cm⁻¹": 141, "zero-point_change_eV": -0.04, "prefactor_THz": {"100 °C": 87.0, "250 °C": 81.0, "400 °C": 78.0}}], "rates": {"100 °C": {"prefactor_THz": 880.0, "log10_of_the_rate_per_second": {"DD-PBE0": -13.4}}, "250 °C": {"prefactor_THz": 740.0, "log10_of_the_rate_per_second": {"DD-PBE0": -5.4}}, "400 °C": {"prefactor_THz": 690.0, "log10_of_the_rate_per_second": {"DD-PBE0": -0.9}}}, "notes": ["At the saddle, in HISS, the electrons lie in the conduction band, so there is no value.", "At the saddle, in r²SCAN, HSE06 and relaxed HSE06, the highest filled level lies over the conduction edge or within 0.3 eV of it, so in a larger cell the band may take its electrons.", "At the saddle, in DD-PBE0 and HISS, two electrons are unpaired, though the structure was found without spin.", "At the saddle, the program warns of gap_may_close in DD-PBE0 and HISS.", "Its rates count the other saddle given too, while the barrier and the prefactor beside them are those of r²SCAN's highest alone. A height over it is from single points at both saddles, as the search left them, with spin tested only at a narrow gap."]}]}], "note_on_the_runs": "A run of rough relaxations has up to four, with the time of all and the steps of the longest.", "run_times": ["rough r²SCAN relaxations of a search, in our DFT code, 7 runs (153 atoms): 82 to 518 s each on 8 vCPUs (AMD EPYC, Intel Xeon).", "rough r²SCAN bands, with their saddles and descents, in our DFT code, 52 runs (153 atoms): 192 to 1,751 s each on 8 vCPUs (AMD EPYC, Intel Xeon).", "r²SCAN saddle search and single point, in our DFT code, 5 runs (153 atoms): 244 to 437 s each on 8 vCPUs (AMD EPYC).", "single points in HSE06, DD-PBE0, HISS, with the search for lower states, in our DFT code, 8 runs (153 atoms): 34 to 262 s each on one H200.", "HSE06 saddle search and single point, in our DFT code, 4 runs (153 atoms): 23 to 30 s each on one H200.", "r²SCAN relaxation and single point, in our DFT code, 4 runs (153 atoms): 199 to 403 s each on 8 vCPUs (AMD EPYC, Intel Xeon).", "HSE06 relaxation and single point, in our DFT code, 4 runs (153 atoms): 22 to 33 s each on one H200.", "the whole cell's rough r²SCAN force constants, by finite differences, in our DFT code, 6 runs (153 atoms): 130 to 147 s each on one H200.", "the whole cell's rough r²SCAN force constants, by finite differences, in our DFT code (153 atoms): 184 s on one H100.", "single points in r²SCAN, HSE06, DD-PBE0, HISS, with the search for lower states, in our DFT code, 3 runs (153 atoms): 41 to 254 s each on one H100."]}